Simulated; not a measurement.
{"material": "C2/m As₂Te₃(001) on P4₂/mnm ZnF₂(100)", "family": "junctions of semiconductors and insulators", "design": {"substrate": "ZnF2", "film": "As2Te3", "fit": 1}, "method": "One abrupt interface between two stoichiometric slabs in vacuum, at 0 K, with the film strained to the substrate. Indices are on the axes of each space group's standard setting. Each crystal was relaxed beforehand in r²SCAN+rVV10 in VASP. The learned potential PET-MAD ranked its faces and endings, and with D3 chose the arrangement, and but for magnetic metals and some other magnets set the film's thinning and inner displacements and each slab's far face, which DFT holds as they are. r²SCAN+rVV10 in our DFT code (PAW, 480 eV, dipole correction) relaxed up to 6 Å on each side of the interface, and the same atoms of each slab alone, for up to three pairs of endings. The values are those of the pair with the highest work of separation less the cost of its two cuts, which is the potential's less what the bare slabs gain in DFT. Band edges are those of the unstrained bulk crystals in HSE06, plus any spin–orbit shift from r²SCAN in VASP, lined up by the atoms' potentials in each slab's middle, and followed to the interface along any field there.", "check_against_measurements": {"summary": "The valence offsets were compared with published measurements on 103 pairs, whatever face was measured, and the conduction offsets on 40, many of them derived from measured gaps. They were 0.91 and 0.93 eV off (root mean square). Half of the valence offsets were within 0.38 eV, but 19 missed by over 1 eV, and the worst by 3.9 eV. Sorted afterwards, those with a face that is said to be made neutral by a partly filled plane, or with a warning of a field, did no better than predicting no change, and those with a gap of over 6 eV were about 1.2 eV off. The work and the dipole are unchecked. About a fifth of the library was added after this comparison: most of its magnets, ordered alloys and semimetals, every crystal of over 24 atoms, and those with Pr, Nd or a noble gas.", "properties": {"valence offset": {"bar": "missed, with a mean error in a change of 0.92 eV, against a bar of 0.35 and 1.76 for predicting no change", "least_change_taken_as_resolved": "0.95 eV"}, "conduction offset": {"bar": "missed, with a mean error in a change of 0.70 eV, against a bar of 0.35 and 1.42 for predicting no change", "least_change_taken_as_resolved": "0.95 eV"}}}, "known_limit": "Our DFT code often warns that a k-mesh, which is shifted off Γ, lacks the crystal's symmetry. For 107 bulk crystals with that warning, the HSE06 gaps were within 0.1 eV of VASP's. Its effect on the slabs is untested.", "warnings": ["Spin–orbit coupling may close or invert As₂Te₃'s gap, which these edges don't allow for, so they may be out by a few tenths of an eV.", "Nothing tests how far the two crystals would react in time, or whether this interface could be grown. Other faces, endings or oxygen contents can give very different values."], "substrate": {"formula": "ZnF2", "space_group": "P4_2/mnm", "lattice_lengths_A": [4.683, 4.683, 3.132], "face": "(100)", "cells_in_the_ending": 1, "outer_planes_before_relaxing": "F, Zn at 0.9 Å, F at 1.8 Å, F at 2.3 Å", "on_the_relaxed_bare_face": "each element's outermost atom lies at a depth of 0.0 Å for F and 1.0 Å for Zn", "hse06_gap_eV": 6.15, "r2scan_rvv10_gap_without_spin_orbit_coupling_eV": 4.2, "spin_orbit_coupling_included": true, "bare_ionisation_energy_eV": 10.43, "bare_electron_affinity_eV": 4.28}, "film": {"formula": "As2Te3", "space_group": "C2/m", "lattice_lengths_A": [14.653, 4.022, 10.022], "face": "(001)", "cells_in_the_ending": 1, "outer_planes_before_relaxing": "As, Te at 1.0 Å, Te at 1.5 Å, As at 3.0 Å", "on_the_relaxed_bare_face": "each element's outermost atom lies at a depth of 0.0 Å for As and 0.8 Å for Te", "note": "The lattice lengths are the unstrained crystal's, and the bare levels the strained film's.", "hse06_gap_eV": 0.67, "r2scan_rvv10_gap_without_spin_orbit_coupling_eV": 0.57, "spin_orbit_coupling_included": true, "bare_ionisation_energy_eV": 4.82, "bare_electron_affinity_eV": 4.15}, "fit": "2 cells of As₂Te₃(001) on 4 of ZnF₂(100), with [110] along [01-2], in 58.7 Å² and 156 atoms; the film is strained by +2.9% and −3.3% in the plane and +0.9% along its normal", "values": {"valence_offset_eV": 5.21, "conduction_offset_eV": -0.28, "work_of_separation_J_per_m2": 0.23, "shortest_distance_across_A": 2.95, "interface_dipole_eV": -0.4, "alignment": "straddling (type I), with the lower conduction edge in As₂Te₃ and the higher valence edge in As₂Te₃"}, "standard_errors": {}, "definitions": {"valence_offset_eV": "The film's valence edge less the substrate's.", "conduction_offset_eV": "The film's conduction edge less the substrate's.", "work_of_separation_J_per_m2": "The energy to part the interface into two relaxed slabs, with the film still strained.", "shortest_distance_across_A": "The shortest distance between an atom of the substrate and one of the film.", "interface_dipole_eV": "How far joining raises the film's levels against the substrate's, from where a common vacuum level puts them."}, "search": ["the learned potential PET-MAD, with D3's dispersion, relaxed 32 placings, and has a work of separation of 0.40 J/m² for this one", "ZnF₂ ends, before relaxing and in one cell of its face, in F, Zn at 0.9 Å, F at 1.8 Å, F at 2.3 Å", "As₂Te₃ ends, before relaxing and in one cell of its face, in As, Te at 1.0 Å, Te at 1.5 Å, As at 3.0 Å"], "other_endings": [], "bonding": "shortest distance across 2.95 Å (As–F, the film's atom first); contacts within 1.17 times their covalent radii and 0.7 Å of both atoms' shortest: none", "structure": {"cell_A": [[6.264, 4.683, 0.0], [-6.264, 4.683, 0.0], [0.0, 0.0, 64.0]], "symbols": "F Zn F F Zn F F Zn F F Zn F F Zn F F Zn F F Zn F F Zn F F Zn F F Zn F F Zn F F Zn F F Zn F F Zn F F Zn F F Zn F F Zn F F Zn F F Zn F F Zn F F Zn F F Zn F F Zn F F Zn F F Zn F F Zn F F Zn F F Zn F F Zn F F Zn F F Zn F F Zn F As Te Te As Te Te As Te Te As As Te Te As Te Te As Te Te As As Te Te As Te Te As Te Te As As Te Te As Te Te As Te Te As As Te Te As Te Te As Te Te As As Te Te As Te Te As Te Te As", "substrate_atoms": 96, "positions_from_the_learned_potential_A": [[-3.14, 6.41, 7.32], [-1.57, 6.99, 8.29], [3.13, 3.37, 9.16], [-1.56, 5.66, 9.78], [-3.13, 4.69, 10.66], [4.7, 3.75, 11.57], [-3.13, 6.09, 12.1], [-1.57, 7.02, 13.01], [3.13, 3.26, 13.93], [-1.57, 5.61, 14.43], [-3.13, 4.68, 15.35], [4.7, 3.76, 16.27], [-3.13, 6.1, 16.77], [-1.57, 7.02, 17.69], [3.13, 3.26, 18.61], [-1.57, 5.61, 19.11], [-3.13, 4.68, 20.03], [4.7, 3.77, 20.97], [-3.15, 6.06, 21.52], [-1.57, 7.02, 22.33], [3.13, 3.28, 23.29], [-1.55, 5.7, 23.85], [-3.11, 4.68, 24.7], [4.68, 3.99, 25.7], [-0.0, 1.72, 7.32], [1.56, 2.31, 8.29], [-0.0, 3.37, 9.16], [-4.7, 5.66, 9.78], [0.0, 0.01, 10.66], [1.57, 3.75, 11.57], [-0.0, 1.41, 12.1], [1.57, 2.34, 13.01], [0.0, 3.26, 13.93], [-4.7, 5.61, 14.43], [0.0, 0.0, 15.35], [1.57, 3.76, 16.27], [0.0, 1.42, 16.77], [1.57, 2.34, 17.69], [0.0, 3.26, 18.61], [-4.7, 5.61, 19.11], [0.0, 0.0, 20.03], [1.56, 3.77, 20.99], [0.0, 1.38, 21.54], [1.56, 2.34, 22.38], [-0.0, 3.29, 23.34], [-4.7, 5.73, 23.97], [0.0, 9.32, 24.71], [1.56, 4.11, 25.77], [-0.0, 6.41, 7.32], [1.56, 6.99, 8.29], [-0.0, 8.05, 9.16], [1.57, 5.66, 9.78], [0.0, 4.69, 10.66], [-4.7, 3.75, 11.57], [-0.0, 6.09, 12.1], [1.57, 7.02, 13.01], [0.0, 7.95, 13.93], [1.57, 5.61, 14.43], [0.0, 4.68, 15.35], [-4.7, 3.76, 16.27], [0.0, 6.1, 16.77], [1.57, 7.02, 17.69], [0.0, 7.95, 18.61], [1.57, 5.61, 19.11], [0.0, 4.68, 20.03], [-4.7, 3.77, 20.98], [0.01, 6.08, 21.5], [1.57, 7.03, 22.35], [-0.0, 7.98, 23.28], [1.57, 5.73, 23.9], [0.01, 4.69, 24.73], [-4.67, 3.93, 25.68], [3.13, 6.41, 7.32], [-1.57, 2.31, 8.29], [-3.13, 3.37, 9.16], [4.7, 5.66, 9.78], [3.13, 4.69, 10.66], [-1.56, 3.75, 11.57], [3.13, 6.09, 12.1], [-1.57, 2.34, 13.01], [-3.13, 3.26, 13.93], [4.7, 5.61, 14.43], [3.13, 4.68, 15.35], [-1.57, 3.76, 16.27], [3.13, 6.1, 16.77], [-1.57, 2.34, 17.69], [-3.13, 3.26, 18.61], [4.7, 5.61, 19.11], [3.13, 4.68, 20.03], [-1.56, 3.77, 20.99], [3.14, 6.07, 21.52], [-1.56, 2.34, 22.37], [-3.12, 3.29, 23.31], [4.69, 5.74, 23.95], [3.12, 4.65, 24.71], [-1.56, 4.26, 25.84], [-2.19, 3.73, 56.68], [2.44, 3.33, 55.81], [-1.28, 1.67, 55.22], [0.41, 3.85, 53.83], [1.93, 5.82, 52.73], [1.35, 1.86, 52.02], [2.88, 3.83, 50.93], [-1.73, 1.34, 49.47], [0.81, 4.34, 48.98], [2.29, 6.29, 47.96], [1.45, 1.99, 46.65], [2.95, 3.93, 45.66], [-0.79, 2.26, 45.15], [0.88, 4.45, 43.69], [2.43, 6.45, 42.65], [1.86, 2.46, 41.91], [3.4, 4.48, 40.85], [-1.21, 1.99, 39.39], [1.33, 4.98, 38.9], [2.81, 6.94, 37.89], [1.97, 2.64, 36.58], [3.47, 4.58, 35.59], [-0.27, 2.91, 35.07], [1.4, 5.1, 33.62], [2.93, 7.06, 32.55], [2.35, 3.07, 31.86], [3.85, 5.06, 30.75], [-0.81, 2.53, 29.33], [1.77, 5.51, 28.83], [-3.0, 2.7, 27.79], [0.94, 1.38, 56.68], [-0.69, 5.67, 55.81], [-4.41, 4.02, 55.22], [-2.72, 6.19, 53.83], [-1.2, 8.16, 52.73], [-1.78, 4.21, 52.02], [-0.25, 6.17, 50.93], [-4.86, 3.68, 49.47], [-2.32, 6.68, 48.98], [-0.84, 8.63, 47.96], [-1.68, 4.33, 46.65], [-0.18, 6.27, 45.66], [-3.92, 4.6, 45.15], [-2.25, 6.79, 43.69], [-0.7, 8.79, 42.65], [-1.27, 4.81, 41.91], [0.27, 6.82, 40.85], [-4.34, 4.33, 39.39], [-1.8, 7.32, 38.9], [5.94, 4.6, 37.89], [-1.16, 4.98, 36.58], [0.34, 6.92, 35.59], [-3.4, 5.25, 35.07], [-1.73, 7.44, 33.62], [6.06, 4.72, 32.55], [-0.78, 5.45, 31.84], [0.72, 7.4, 30.7], [-3.86, 4.85, 29.13], [-1.31, 7.9, 28.78], [0.11, 0.53, 27.83]], "relaxed_positions_A": [[-3.14, 6.41, 7.32], [-1.57, 6.99, 8.29], [3.13, 3.37, 9.16], [-1.56, 5.66, 9.78], [-3.13, 4.69, 10.66], [4.7, 3.75, 11.57], [-3.13, 6.09, 12.1], [-1.57, 7.02, 13.01], [3.13, 3.26, 13.93], [-1.57, 5.61, 14.43], [-3.13, 4.68, 15.35], [4.7, 3.76, 16.27], [-3.13, 6.1, 16.77], [-1.57, 7.02, 17.69], [3.13, 3.26, 18.61], [-1.57, 5.61, 19.11], [-3.13, 4.68, 20.03], [4.7, 3.74, 20.92], [-3.14, 6.07, 21.49], [-1.56, 7.05, 22.35], [3.12, 3.35, 23.19], [-1.55, 5.73, 23.83], [-3.11, 4.67, 24.7], [4.66, 3.86, 25.57], [-0.0, 1.72, 7.32], [1.56, 2.31, 8.29], [-0.0, 3.37, 9.16], [-4.7, 5.66, 9.78], [0.0, 0.01, 10.66], [1.57, 3.75, 11.57], [-0.0, 1.41, 12.1], [1.57, 2.34, 13.01], [0.0, 3.26, 13.93], [-4.7, 5.61, 14.43], [0.0, 0.0, 15.35], [1.57, 3.76, 16.27], [0.0, 1.42, 16.77], [1.57, 2.34, 17.69], [0.0, 3.26, 18.61], [-4.7, 5.61, 19.11], [0.0, 0.0, 20.03], [1.56, 3.74, 20.93], [0.0, 1.38, 21.51], [1.56, 2.34, 22.39], [-0.01, 3.34, 23.26], [-4.69, 5.77, 23.97], [0.0, 9.31, 24.78], [1.56, 3.99, 25.66], [-0.0, 6.41, 7.32], [1.56, 6.99, 8.29], [-0.0, 8.05, 9.16], [1.57, 5.66, 9.78], [0.0, 4.69, 10.66], [-4.7, 3.75, 11.57], [-0.0, 6.09, 12.1], [1.57, 7.02, 13.01], [0.0, 7.95, 13.93], [1.57, 5.61, 14.43], [0.0, 4.68, 15.35], [-4.7, 3.76, 16.27], [0.0, 6.1, 16.77], [1.57, 7.02, 17.69], [0.0, 7.95, 18.61], [1.57, 5.61, 19.11], [0.0, 4.68, 20.03], [-4.69, 3.74, 20.93], [0.01, 6.09, 21.47], [1.57, 7.05, 22.38], [0.0, 8.06, 23.22], [1.57, 5.77, 23.91], [0.01, 4.68, 24.73], [-4.65, 3.85, 25.57], [3.13, 6.41, 7.32], [-1.57, 2.31, 8.29], [-3.13, 3.37, 9.16], [4.7, 5.66, 9.78], [3.13, 4.69, 10.66], [-1.56, 3.75, 11.57], [3.13, 6.09, 12.1], [-1.57, 2.34, 13.01], [-3.13, 3.26, 13.93], [4.7, 5.61, 14.43], [3.13, 4.68, 15.35], [-1.57, 3.76, 16.27], [3.13, 6.1, 16.77], [-1.57, 2.34, 17.69], [-3.13, 3.26, 18.61], [4.7, 5.61, 19.11], [3.13, 4.68, 20.03], [-1.56, 3.73, 20.93], [3.14, 6.06, 21.5], [-1.56, 2.34, 22.38], [-3.11, 3.35, 23.23], [4.7, 5.78, 23.97], [3.12, 4.64, 24.7], [-1.55, 4.23, 25.77], [-2.14, 3.77, 56.65], [2.49, 3.37, 55.77], [-1.23, 1.72, 55.19], [0.45, 3.9, 53.79], [1.98, 5.86, 52.7], [1.4, 1.91, 51.98], [2.93, 3.88, 50.89], [-1.68, 1.38, 49.43], [0.86, 4.38, 48.94], [2.34, 6.34, 47.93], [1.5, 2.03, 46.62], [3.0, 3.98, 45.62], [-0.74, 2.3, 45.11], [0.93, 4.49, 43.66], [2.48, 6.5, 42.61], [1.91, 2.51, 41.87], [3.45, 4.52, 40.82], [-1.16, 2.03, 39.35], [1.38, 5.03, 38.86], [2.86, 6.98, 37.85], [2.02, 2.68, 36.54], [3.52, 4.62, 35.55], [-0.22, 2.95, 35.04], [1.45, 5.14, 33.58], [2.95, 7.07, 32.41], [2.37, 3.07, 31.86], [3.84, 5.02, 30.69], [-0.82, 2.49, 29.31], [1.74, 5.46, 28.75], [-3.02, 2.67, 27.8], [0.99, 1.43, 56.65], [-0.64, 5.72, 55.77], [-4.37, 4.06, 55.19], [-2.68, 6.24, 53.79], [-1.16, 8.21, 52.7], [-1.73, 4.25, 51.98], [-0.21, 6.22, 50.89], [-4.81, 3.73, 49.43], [-2.27, 6.72, 48.94], [-0.79, 8.68, 47.93], [-1.64, 4.38, 46.62], [-0.13, 6.32, 45.62], [-3.87, 4.65, 45.11], [-2.2, 6.83, 43.66], [-0.65, 8.84, 42.61], [-1.23, 4.85, 41.87], [0.31, 6.87, 40.82], [-4.29, 4.37, 39.35], [-1.76, 7.37, 38.86], [5.99, 4.64, 37.85], [-1.12, 5.02, 36.54], [0.39, 6.96, 35.55], [-3.35, 5.29, 35.04], [-1.68, 7.48, 33.58], [6.07, 4.73, 32.4], [-0.76, 5.44, 31.83], [0.69, 7.36, 30.64], [-3.91, 4.82, 29.16], [-1.35, 7.84, 28.73], [0.07, 0.46, 27.82]], "largest_force_eV_per_A": 0.066}, "run_times": ["structure search with the learned potential PET-MAD and D3 (156 atoms): 396 s on 16 vCPUs (AMD EPYC).", "r²SCAN+rVV10 potentials and edges of a bulk crystal in our DFT code, 2 runs (6 to 10 atoms): 5 to 6 s each on 16 vCPUs (AMD EPYC).", "HSE06 band edges of a bulk crystal in our DFT code, 2 runs (6 to 10 atoms): 7 to 19 s each on 16 vCPUs (AMD EPYC).", "r²SCAN+rVV10 relaxation of a slab in our DFT code, 3 runs (60 to 156 atoms): 80 to 313 s each on 16 vCPUs (Intel Xeon).", "r²SCAN+rVV10 single point of a slab in our DFT code, 3 runs (60 to 156 atoms): 70 to 308 s each on 16 vCPUs (AMD EPYC, Intel Xeon)."]}